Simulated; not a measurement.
{"material": "Fm-3m ScS(100) on Pm-3m TlCl(100)", "family": "metals on semiconductors and insulators", "design": {"substrate": "TlCl", "film": "ScS", "fit": 1}, "method": "One abrupt interface between two stoichiometric slabs in vacuum, at 0 K, with the film strained to the substrate. Indices are on the axes of each space group's standard setting. Each crystal was relaxed beforehand in r²SCAN+rVV10 in VASP. The learned potential PET-MAD ranked its faces and endings, and with D3 chose the arrangement, and but for magnetic metals and some other magnets set the film's thinning and inner displacements and each slab's far face, which DFT holds as they are. r²SCAN+rVV10 in our DFT code (PAW, 480 eV, dipole correction) relaxed up to 6 Å on each side of the interface, and the same atoms of each slab alone, for up to three pairs of endings. The values are those of the pair with the highest work of separation less the cost of its two cuts, which is the potential's less what the bare slabs gain in DFT. Band edges are those of the unstrained bulk crystals in HSE06, plus any spin–orbit shift, lined up by the atoms' potentials in each slab's middle, and followed to the interface along any field there. The spin–orbit shifts of TlCl are HSE06's own, on that build. They're how far the whole zone's edges move, against the mean potential, when the coupling is turned on.", "check_against_measurements": {"summary": "The barriers were compared with published measurements on 249 pairs, whatever face was measured and with a pair's two barriers related by its measured gap, and were 0.45 eV off for electrons and 0.53 for holes (root mean square), with the largest misses on wide gaps. Their differences between two substrates under one metal beat predicting none, though for electrons only narrowly without the gaps of over 5 eV, but those between two metals on one substrate didn't: they were 0.44 eV off against 0.38, though 70% of those measured at 0.2 eV or more had the right sign. The works were compared with those of 62 pairs, mostly from liquid drops on ceramics or glass and then raised by 28% (the median by which the solid metals' calculated surface energies exceed their liquids' measured surface tensions), and were 0.76 J/m² too high on average, most of all on nitrides, SiC and diamond, and their differences were worse than predicting none (1.04 against 0.54 J/m²). The dipole is unchecked. Where two metals' barriers were calculated to differ by 0.65 eV or more, the measured difference was typically a third of that, so a ranking of metals is the calculation's, and may not hold in real contacts. The 25 electron barriers that were calculated at 0.6 eV or less, with 1.5 eV or more for holes, were 0.5 eV too low on average. About a fifth of the library was added after this comparison: most of its magnets, ordered alloys and semimetals, every crystal of over 24 atoms, and those with Pr, Nd or a noble gas. Eleven electron barriers with those metals, seven of them Cr's, were then 0.77 eV off, or 0.43 without Cr on BN, which was 2.2 eV too low. Three more were stopped unfinished.", "properties": {"electron barrier": {"bar": "missed, with an error in a change of substrate of 0.63 eV, against a bar of 0.40 and 1.31 for predicting no change", "least_change_taken_as_resolved": "0.65 eV"}, "hole barrier": {"bar": "missed, with an error in a change of substrate of 0.80 eV, against a bar of 0.40 and 1.71 for predicting no change", "least_change_taken_as_resolved": "0.8 eV"}}, "failed": {"a barrier's change between two metals on one substrate": "an error of 0.44 eV, against a bar of 0.40 and 0.38 for predicting no change", "work of separation": "an error in a change of 1.04 J/m², against a bar of 0.45 and 0.54 for predicting no change"}}, "known_limit": "Against measurements of liquid metals on crystals with a gap, this method's works of separation did worse than predicting no change. They are those of ideal, clean faces, and can be many times the measured ones, above all on diamond, SiC and nitrides.", "warnings": ["Nothing tests how far the two crystals would react in time, or whether this interface could be grown. Other faces, endings or oxygen contents can give very different values."], "caution": "Some of these results are doubtful; see the notes after them.", "substrate": {"formula": "TlCl", "space_group": "Pm-3m", "lattice_lengths_A": [3.796, 3.796, 3.796], "face": "(100)", "cells_in_the_ending": 2, "outer_planes_before_relaxing": "Tl, Cl₂ at 1.9 Å", "on_the_relaxed_bare_face": "each element's outermost atom lies at a depth of 0.0 Å for Tl and 1.5 Å for Cl", "hse06_gap_eV": 2.22, "r2scan_rvv10_gap_without_spin_orbit_coupling_eV": 2.37, "spin_orbit_coupling_included": true, "bare_ionisation_energy_eV": 5.14, "bare_electron_affinity_eV": 2.92}, "film": {"formula": "ScS", "space_group": "Fm-3m", "lattice_lengths_A": [5.205, 5.205, 5.205], "face": "(100)", "cells_in_the_ending": 1, "outer_planes_before_relaxing": "ScS, ScS at 2.6 Å", "on_the_relaxed_bare_face": "each element's outermost atom lies at a depth of 0.0 Å for S and 0.3 Å for Sc", "note": "The lattice lengths are the unstrained crystal's, and the bare levels the strained film's.", "bare_work_function_eV": 2.7}, "fit": "2 cells of ScS(100) on 2 of TlCl(100), with [010] along [011], in 28.8 Å² and 40 atoms; the film is strained by +3.1% and +3.1% in the plane and −0.8% along its normal", "values": {"electron_barrier_eV": null, "hole_barrier_eV": null, "work_of_separation_J_per_m2": 0.36, "shortest_distance_across_A": 3.08, "interface_dipole_eV": null}, "standard_errors": {"electron_barrier_eV": null, "hole_barrier_eV": null, "interface_dipole_eV": null}, "definitions": {"electron_barrier_eV": "The substrate's conduction edge less the Fermi level.", "hole_barrier_eV": "The Fermi level less the substrate's valence edge.", "work_of_separation_J_per_m2": "The energy to part the interface into two relaxed slabs, with the film still strained.", "shortest_distance_across_A": "The shortest distance between an atom of the substrate and one of the film.", "interface_dipole_eV": "How far joining raises the film's levels against the substrate's, from where a common vacuum level puts them.", "standard_errors": "Rough allowances for tied endings, a field in a slab, charge in r²SCAN's bands or a semimetal's gap on the k-mesh. They aren't statistical, and leave out the method's own error."}, "search": ["the learned potential PET-MAD, with D3's dispersion, relaxed 32 placings, and has a work of separation of 0.34 J/m² for this one", "TlCl(100) is made neutral by a partly filled outer plane, and ends, before relaxing and in 2 cells of its face, in Tl, Cl₂ at 1.9 Å", "ScS ends, before relaxing and in one cell of its face, in ScS, ScS at 2.6 Å"], "other_endings": [], "bonding": "shortest distance across 3.08 Å (Sc–Tl, the film's atom first); contacts within 1.17 times their covalent radii and 0.7 Å of both atoms' shortest: Sc–Tl 3.5 per nm² at 3.08 Å", "structure": {"cell_A": [[3.796, 3.796, 0.0], [-3.796, 3.796, 0.0], [0.0, 0.0, 44.8]], "symbols": "Tl Cl Cl Tl Tl Cl Cl Tl Tl Cl Cl Tl Tl Cl Cl Tl Tl Cl Cl Tl Sc S Sc S Sc S Sc S Sc S Sc S Sc S Sc S Sc S Sc S", "substrate_atoms": 20, "positions_from_the_learned_potential_A": [[-3.79, 3.79, 6.61], [-1.9, 5.69, 8.1], [-1.89, 1.91, 8.1], [3.79, 3.8, 10.32], [0.0, 3.8, 9.79], [-1.9, 5.69, 12.0], [1.9, 5.69, 12.0], [0.0, 0.0, 13.9], [-0.0, 3.8, 13.9], [-1.9, 5.69, 15.8], [1.9, 5.69, 15.8], [0.0, 0.0, 17.69], [-0.0, 3.8, 17.69], [1.89, 1.9, 19.68], [-1.89, 1.91, 19.69], [-0.0, 0.01, 21.84], [0.0, 3.8, 21.29], [1.9, 1.91, 23.6], [-1.89, 1.91, 23.6], [-0.0, 3.81, 24.87], [-0.01, 0.04, 37.92], [-1.9, 1.93, 38.19], [-1.9, 1.94, 35.54], [-0.01, 0.04, 35.47], [-0.01, 0.04, 32.94], [-1.91, 1.94, 32.94], [-1.9, 1.93, 30.34], [-0.01, 0.03, 30.39], [-0.01, 0.03, 27.94], [-1.91, 1.93, 27.7], [-0.01, 3.83, 37.92], [1.89, 1.93, 38.19], [1.89, 1.94, 35.54], [-0.01, 3.83, 35.47], [-0.01, 3.84, 32.94], [1.89, 1.94, 32.94], [1.89, 1.94, 30.34], [-0.01, 3.83, 30.4], [-0.01, 3.82, 27.94], [1.89, 1.93, 27.7]], "relaxed_positions_A": [[-3.79, 3.79, 6.61], [-1.9, 5.69, 8.1], [-1.89, 1.91, 8.1], [3.79, 3.8, 10.32], [0.0, 3.8, 9.79], [-1.9, 5.69, 12.0], [1.9, 5.69, 12.0], [0.0, 0.0, 13.9], [0.0, 3.8, 13.9], [-1.9, 5.69, 15.8], [1.9, 5.69, 15.8], [0.0, 0.0, 17.69], [0.0, 3.8, 17.69], [1.9, 1.9, 19.61], [-1.9, 1.9, 19.61], [-0.0, 0.01, 21.82], [-0.0, 3.8, 21.28], [1.89, 1.91, 23.5], [-1.9, 1.91, 23.5], [-0.0, 3.81, 24.84], [-0.01, 0.03, 37.9], [-1.9, 1.93, 38.17], [-1.9, 1.93, 35.52], [-0.01, 0.03, 35.45], [-0.01, 0.03, 32.92], [-1.91, 1.93, 32.92], [-1.91, 1.93, 30.3], [-0.01, 0.03, 30.38], [-0.01, 0.03, 27.91], [-1.91, 1.93, 27.65], [-0.01, 3.82, 37.9], [1.89, 1.93, 38.17], [1.89, 1.93, 35.52], [-0.01, 3.83, 35.45], [-0.01, 3.83, 32.92], [1.89, 1.93, 32.92], [1.89, 1.93, 30.3], [-0.01, 3.83, 30.39], [-0.01, 3.83, 27.92], [1.89, 1.93, 27.65]], "largest_force_eV_per_A": 0.013}, "notes_on_the_results": {"warnings": ["TlCl's bare levels, and so the dipole, are those of its partly filled plane, and may be far from a real surface's. So may the line-up, where the crystals hardly bond.", "The comparison with measurements had no search of the whole zone, and took every spin–orbit shift from r²SCAN, so it doesn't test how the edges of TlCl are found here."], "why_null": "Values of electron_barrier_eV, hole_barrier_eV and interface_dipole_eV that aren't known to be sound are left out."}, "run_times": ["structure search with the learned potential PET-MAD and D3 (40 atoms): 82 s on 16 vCPUs (AMD EPYC).", "r²SCAN+rVV10 potentials and edges of a bulk crystal in our DFT code (2 atoms): 4 s on 16 vCPUs (AMD EPYC).", "HSE06 band edges of a bulk crystal in our DFT code (2 atoms): 4 s on 16 vCPUs (AMD EPYC).", "r²SCAN+rVV10 relaxation of a slab in our DFT code, 3 runs (20 to 40 atoms): 30 to 145 s each on 16 vCPUs (Intel Xeon).", "r²SCAN+rVV10 single point of a slab in our DFT code, 3 runs (20 to 40 atoms): 25 to 50 s each on 16 vCPUs (Intel Xeon).", "HSE06 band edges of TlCl, at listed points and over the zone, in our DFT code (2 atoms): 6 s on 16 vCPUs (AMD EPYC).", "HSE06 band edges of TlCl over the zone, without and with spin–orbit coupling, each started from r²SCAN, in our DFT code (2 atoms): 19 s on 16 vCPUs (Intel Xeon)."]}